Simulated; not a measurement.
{"property": "nucleation of a metal on a surface: a small cluster, flat against heaped", "metal": "Ni", "atoms": 6, "substrate": "α-cristobalite SiO₂(101) with 4.9 single silanols per nm²", "series": ["Ni clusters on α-cristobalite SiO₂(101) with 4.9 single silanols per nm², by the number of atoms", "Clusters of 6 atoms on α-cristobalite SiO₂(101) with 4.9 single silanols per nm², by the metal", "Clusters of 6 Ni atoms, by the substrate"], "slab": "The slab was cut from the bulk crystal, with two sheets of tetrahedra. Its lowest layers are held at the bulk's places, and their cut bonds are capped with H. Its top was annealed with the learned potential PET-MAD-S 1.6, and r²SCAN+rVV10 then chose among several forms. Its cell has 112 atoms.", "method": "Plane-wave PAW DFT, with a dipole correction, a 2×2 k-mesh and 0.03 eV of Gaussian smearing, from which the energies are extrapolated to none. r²SCAN+rVV10 (cutoff 570 eV) chose the structures. PBEsol (510 eV) and rev-vdW-DF2 (510 eV) relaxed those again wherever they give a value, with no wider search. All are on r²SCAN+rVV10's lattice. HSE06+D3(BJ) (510 eV) gives single points on r²SCAN+rVV10's structures. In the DFT code each final energy had a search for lower electronic states with collinear spins, which doesn't try every magnetic order. There is no spin–orbit, zero-point or thermal term, and no vibrations were calculated. The free atom is in each method's lowest state, which needn't be the real atom's.", "search": "The learned potentials PET-MAD-S v1.6.0 and PET-OMat-S v1.0.0 (with D3) and a third one relaxed 526 random, grown and altered starts, and any that split or came within 4.3 Å of its periodic image was dropped. r²SCAN+rVV10 at 450 eV on a 1×1 k-mesh shifted off Γ began to relax 20 of their low structures, and went on with 7, of which 2 had the full settings. A potential also chose some of the relaxations' steps, but every structure here ends on DFT's own forces (at most 0.06 eV/Å, or 0.08 in the other relaxed methods).", "definitions": "A cluster is heaped if an atom sits on top of others, or stands over 1.2 Å above one and clearly further from the slab, so an upright one counts. Any other is called flat, and can be tilted, puckered or even three-dimensional. Either may be a saddle. One under which a bond of the slab has parted counts apart, as reacted. Reactions, alloying and defects weren't searched for. But for their difference, the energies are of the lower of flat and heaped, and a positive binding is a gain.", "known_errors": "This method missed our own marks against measurements. In r²SCAN+rVV10, dimers' binding on metals had a median error of 47% (0.09 eV; always guessing the measured median gives 34%), too strong in 6 of 14, with the right sign in 10 of 11 changes over 0.1 eV. Lone atoms' binding, nearly all on metals, had a median error of 26% (0.53 eV; always guessing the measured median gives 15%), too strong in 21 of 26, with the right sign in 48 of 62 changes over 0.1 eV. Whether the flat cluster of six is the lower gave the observed wetting in 50 of 59 pairs, and wrongly said 'wets' in 9 and 'does not wet' in 0, while guessing that metals alone are wetted gets 50. No nitride, silica or passivated face was among these. A search of twice the effort from another seed, on 25 random pairs of this sort, ended over 0.1 eV lower for 8 of 129 structures and as much higher for 1 (by at most 1.2 eV, or 11% of that one's binding against free atoms). It found 6 forms that the first hadn't, and missed 3. With a denser mesh (and a metal one layer thicker) or a wider sheet, the binding per atom of 12 clusters of four against free atoms moved by at most 0.09 eV (2%). Heaped less flat moved by at most 0.11 eV (10% of its mean size), but for one case whose new search missed the lowest heap, by 2.0 eV.", "doubts": ["Some of these results are doubtful; see the notes after them."], "energies_eV": {"binding per atom, against lone adatoms": {"r²SCAN+rVV10": 1.53, "PBEsol": 1.2, "rev-vdW-DF2": 1.31, "HSE06+D3(BJ)": 1.38}, "binding of the last atom, against a lone adatom": {"r²SCAN+rVV10": 2.1, "PBEsol": 1.74, "rev-vdW-DF2": 1.73}, "energy per atom over the bulk metal": {"r²SCAN+rVV10": 2.14, "PBEsol": 2.24, "rev-vdW-DF2": 2.07}, "binding per atom, against free atoms": {"r²SCAN+rVV10": 2.71, "PBEsol": 3.22, "rev-vdW-DF2": 2.81, "HSE06+D3(BJ)": 2.03}, "binding against two clusters, of 4 and 2 atoms": {"r²SCAN+rVV10": 2.97, "PBEsol": 2.87, "rev-vdW-DF2": 2.54, "HSE06+D3(BJ)": 2.06}, "binding against two clusters, of 3 and 3 atoms": {"r²SCAN+rVV10": 3.36, "PBEsol": 3.06, "rev-vdW-DF2": 2.66}}, "agreement_on_the_sign": {"binding per atom, against lone adatoms": "all 4 methods agree"}, "forms_not_found": {"flat": "Of the flat structures that r²SCAN+rVV10 followed, 8 became heaped."}, "reacted_over_the_lowest_intact_in_r²SCAN+rVV10_eV": -1.36, "structures_in_r²SCAN+rVV10": {"surface_cell_ang": [[12.86, 0.0], [-2.05, 12.69]], "heaped": {"shape": "three-dimensional", "raised_atoms": 3, "distances_between_neighbours_ang": [2.26, 2.27, 2.28, 2.29, 2.3, 2.31, 2.31, 2.34, 2.35, 2.35, 2.39, 2.4], "each_atom's_nearest_in_the_slab_ang": ["O 2.01", "H 3.99", "O 2.01", "O 2.07", "H 3.27", "H 2.23"], "heights_over_the_clean_slab's_highest_atom_but_H_ang": [1.09, 2.69, 0.91, 0.67, 2.07, 2.63], "largest_move_of_a_slab_atom_but_H_ang": 0.35, "bader_charge_e": 0.12, "atoms'_Hirshfeld_moments_muB": [0.9, 0.9, 0.9, 0.8, 1.3, 1.2], "moment_of_the_cell_muB": 6.0, "highest_filled_and_lowest_empty_level_on_the_mesh_from_the_vacuum_eV": [-3.83, -3.13], "binding_within_the_cluster_lifted_off_and_frozen_eV": 14.11, "binding_of_that_frozen_cluster_to_the_slab_eV": 2.15, "distance_to_its_periodic_image_ang": 9.3, "atoms_from_its_middle_ang": ["Ni 0.12 1.67 -0.58", "Ni 0.59 0.07 1.01", "Ni 1.97 0.24 -0.77", "Ni -0.17 -0.67 -1.01", "Ni -1.65 0.38 0.39", "Ni -0.85 -1.69 0.96"], "nearest_slab_atoms_ang": ["O 3.56 -0.09 -1.96", "O -0.07 3.08 -2.01", "O -0.64 -1.19 -2.96", "H -1.66 -2.62 -0.90", "H 4.45 0.13 -1.66", "H -0.20 4.02 -1.81", "H 2.66 2.85 -1.31", "Si 0.39 -0.43 -3.98", "Si -0.37 2.50 -3.53", "Si -1.92 -2.24 -3.06", "O -2.12 -3.06 -1.68", "O 0.50 1.16 -3.72", "Si 3.40 -0.70 -3.49", "O 1.86 -1.06 -3.78"]}, "reacted": {"shape": "three-dimensional", "distances_between_neighbours_ang": [2.24, 2.25, 2.26, 2.28, 2.29, 2.29, 2.3, 2.31, 2.34, 2.37, 2.38], "each_atom's_nearest_in_the_slab_ang": ["O 2.04", "H 3.96", "H 1.57, O 1.90", "H 1.72", "O 1.90", "O 2.01"], "heights_over_the_clean_slab's_highest_atom_but_H_ang": [0.6, 2.65, 1.02, 2.44, 0.83, 1.1], "slab_bonds_parted": {"H–O": 1}, "largest_move_of_a_slab_atom_but_H_ang": 0.48, "bader_charge_e": 1.11, "atoms'_Hirshfeld_moments_muB": [0.7, 0.5, 0.6, 0.8, 0.8, 0.7], "moment_of_the_cell_muB": 4.0, "highest_filled_and_lowest_empty_level_on_the_mesh_from_the_vacuum_eV": [-3.66, -2.96], "distance_to_its_periodic_image_ang": 8.7, "atoms_from_its_middle_ang": ["Ni -1.78 -1.16 -0.84", "Ni -0.89 -0.62 1.21", "Ni 2.52 0.49 -0.42", "Ni 0.83 0.96 1.00", "Ni 0.44 -0.65 -0.61", "Ni -1.13 0.98 -0.34"], "nearest_slab_atoms_ang": ["H 2.47 1.44 0.83", "O 1.97 -0.76 -1.74", "O -1.42 2.45 -1.68", "O -2.24 -1.62 -2.77", "H 1.69 2.39 -0.94", "H -0.51 2.83 -1.60", "O -3.59 -3.23 -1.34", "O 5.13 0.05 -1.32", "Si 1.81 -1.18 -3.26", "Si -3.53 -2.64 -2.84", "Si -1.17 -0.91 -3.82", "O 1.27 3.18 -1.41", "Si -1.87 2.01 -3.21", "O 0.28 -1.58 -3.69", "O -1.06 0.68 -3.59", "H 5.50 -0.77 -0.99"]}}, "states_in_HSE06+D3(BJ)": {"heaped": {"moment_of_the_cell_muB": 6.0, "highest_filled_and_lowest_empty_level_on_the_mesh_from_the_vacuum_eV": [-4.04, -2.75]}, "clean slab": {"band_edges_from_the_vacuum_on_a_2x2_mesh_through_Gamma_eV": [-9.17, -1.4]}}, "lone_adatom": {"binding_against_the_free_atom_eV": {"r²SCAN+rVV10": 1.18, "PBEsol": 2.03, "rev-vdW-DF2": 1.5, "HSE06+D3(BJ)": 0.65}, "in_r²SCAN+rVV10": {"each_atom's_nearest_in_the_slab_ang": ["O 1.86, O 1.88"], "heights_over_the_clean_slab's_highest_atom_but_H_ang": [-0.07], "largest_move_of_a_slab_atom_but_H_ang": 0.3, "bader_charge_e": 0.11, "atoms'_Hirshfeld_moments_muB": [0.0], "moment_of_the_cell_muB": 0.0, "highest_filled_and_lowest_empty_level_on_the_mesh_from_the_vacuum_eV": [-3.09, -1.61]}}, "free_atom's_unpaired_electrons": {"r²SCAN+rVV10": 2.0, "PBEsol": 2.0, "rev-vdW-DF2": 2.0, "HSE06+D3(BJ)": 2.0}, "bulk_metal_cohesive_energy_eV": {"r²SCAN+rVV10": 4.85, "PBEsol": 5.46, "rev-vdW-DF2": 4.88}, "clean_slab_in_r²SCAN+rVV10": {"band_edges_from_the_vacuum_on_a_2x2_mesh_through_Gamma_eV": [-8.31, -1.59]}, "other_runs": "Those of the lone adatom, the clean slab and the other references are in this pair's record of two atoms, and each smaller cluster's in its own.", "notes_on_the_results": {"doubts": ["Under the flat cluster of 5, a slab atom over 4.5 Å away moved by 1.4 Å, so its energy may include a change of the surface itself.", "Under the heaped cluster, a slab atom over 4.5 Å away moved by 1.5 Å, so its energy may include a change of the surface itself.", "With 2, 3, 4, 5 and 6 Ni a reacted structure lies lower in r²SCAN+rVV10, so the intact ones that the energies use are only metastable.", "The program questioned the state or energy of the heaped cluster of 5 in PBEsol (unconfirmed_state), the heaped cluster in PBEsol (unconfirmed_state), the heaped cluster in rev-vdW-DF2 (unconfirmed_state) and the free atom in rev-vdW-DF2 (unconfirmed_state)."]}, "run_times": ["relaxations with a learned potential, and not DFT, 4 runs (118 atoms): 2 to 55 s each on one shared H100.", "search for a cluster's structures on the learned potential PET-MAD-S v1.6.0 (118 atoms): 1,145 s on 8 vCPUs (Intel Xeon).", "search for a cluster's structures on the learned potential PET-OMat-S v1.0.0 (118 atoms): 720 s on 8 vCPUs (Intel Xeon).", "r²SCAN+rVV10 points of a first look at a cluster (first steps chosen on PET-MAD-S v1.6.0, corrected to them), in the DFT code, 6 runs (118 atoms): 175 to 549 s each on 8 vCPUs (AMD EPYC, Intel Xeon).", "r²SCAN+rVV10 points of a first look at a cluster (first steps chosen on PET-OMat-S v1.0.0, corrected to them), in the DFT code, 10 runs (118 atoms): 249 to 911 s each on 8 vCPUs (AMD EPYC, Intel Xeon).", "r²SCAN+rVV10 points of a first look at a cluster, in the DFT code, 4 runs (118 atoms): 123 to 324 s each on 8 vCPUs (AMD EPYC, Intel Xeon).", "r²SCAN+rVV10 points that relax a cluster (first steps chosen on PET-OMat-S v1.0.0, corrected to them), in the DFT code, 4 runs (118 atoms): 817 to 3,632 s each on 8 vCPUs (AMD EPYC, AMD EPYC 9755).", "r²SCAN+rVV10 points that relax a cluster, in the DFT code, 2 runs (118 atoms): 165 to 352 s each on 8 vCPUs (AMD EPYC).", "r²SCAN+rVV10 points that relax a cluster (first steps chosen on PET-MAD-S v1.6.0, corrected to them), in the DFT code (118 atoms): 223 s on 8 vCPUs (AMD EPYC).", "r²SCAN+rVV10 points that relax a cluster, with the search for lower states, in the DFT code (118 atoms): 1,344 s on 16 vCPUs (Intel Xeon).", "r²SCAN+rVV10 points that relax a cluster, with the search for lower states (first steps chosen on PET-MAD-S v1.6.0, corrected to them), in the DFT code (118 atoms): 1,427 s on 16 vCPUs (AMD EPYC 9755).", "PBEsol points that relax a cluster, with the search for lower states, in the DFT code (118 atoms): 1,239 s on 16 vCPUs (AMD EPYC).", "rev-vdW-DF2 points that relax a cluster, with the search for lower states, in the DFT code (118 atoms): 874 s on 16 vCPUs (Intel Xeon).", "HSE06+D3(BJ) single point of a cluster on its slab, with the search for lower states, in the DFT code (118 atoms): 11,125 s on 32 vCPUs (Intel Xeon).", "r²SCAN+rVV10 single points of a cluster lifted off its slab, with the search for lower states, in the DFT code (6 atoms): 535 s on 8 vCPUs (AMD EPYC)."]}